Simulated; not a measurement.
{"reaction": "Ir(acac)(cod) + SiH4 → IrH(SiH3)(acac)(cod)", "what": "Oxidative addition in the gas: the metal inserts into the Si–H bond of SiH4.", "abbreviations": {"acac": "acetylacetonate, C5H7O2", "cod": "1,5-cyclooctadiene, C8H12"}, "about": "One reaction of two uncharged molecules in the gas. The first is a precursor for atomic layer or chemical vapour deposition, a fragment of one or the product of its earlier exchanges, and the other a co-reactant, etchant, by-product or radical that it may meet. Such reactions run where doses overlap, and are only analogues of those on a surface. The reaction was listed by rule, so the same pair may react faster in another way, and its molecules may never have been made. Each is taken as a monomer, though some, such as BH3 and many of Al's, dimerise. Formulas show which atoms are joined, and no multiple bonds.", "method": {"program": "PySCF 2.15.1, in Gaussian basis sets with density fitting. Elements beyond Kr have scalar-relativistic core potentials, and lighter ones no relativity.", "search": "The learned potential OrbMol-v2 searched each molecule's shapes, conformers and spins. It sought the path from random guesses with the bonds half made, and by drawing the free molecules together, and followed each saddle down on both sides. Isomers of one complex are taken to interconvert freely.", "structures": "The lowest few forms of each molecule and the lowest path's saddles were relaxed in ωB97X-D3(BJ), in def2-TZVP with def2-SVP on C and H. So were that path's intermediates, and the reactants' complex and the deepest one where the potential binds them by over 34 kJ/mol, in one whole spin. That functional also gave the harmonic vibrations (by finite differences), the dipoles, the Mayer bond orders and the Hirshfeld charges, whose free atoms are spherical, spin-restricted Hartree–Fock ones.", "energies": "Single points on those structures in def2-TZVPD, with no counterpoise correction. ωB97M-V is the main method, and each molecule has the spin that is lowest in it. Open shells are unrestricted, and so is a singlet saddle, pair's complex or molecule with a partly filled d shell, where ωB97X-D3(BJ) finds that lower. Those states were tested for stability only in that functional, from which the others start. The d⁰ molecules of Cr, Ru and Os were tested too, unless a doubt says otherwise, but are taken as open shells only where all four functionals prefer that by 8 kJ/mol or more, since exact exchange favours it. Other singlet molecules are restricted and untested. r²SCAN has no exact exchange, and usually puts barriers too low. Spin–orbit coupling is left out, but for the levels of free O, OH and halogen atoms, which are from separate first-order PBE0 runs in our DFT code.", "thermal_terms": "Ideal gases at 1 bar, of rigid rotors with unscaled harmonic vibrations, each in one conformer. The entropy of modes under about 100 cm⁻¹ is damped by Grimme's formula. All the methods share these terms.", "rates": "Transition-state theory from the free reactants over each saddle, with Eckart's tunnelling. That is in series with their meeting, as hard spheres 5 Å across, and with the products' parting, by detailed balance with such a meeting (or for a single product, with its falling apart at kT/h). They're forward rates, in the limit of high pressure, with any complex in a steady state. An error of 10 kJ/mol changes one eightfold at 300 °C. The shared entropies' error can be tenfold too, and isn't in the spread."}, "known_errors": ["Against measurements on small molecules, ωB97M-V missed three of our five marks. Its reaction enthalpies are off by 7 kJ/mol on average (8%) in 27 cases with no transition metal, which passed, and by 20 (24%) in 14 with one, which missed. Its 16 rates of abstraction are off threefold on average, which passed. Its 12 other rates are off twentyfold, and their changes between like cases by 106%, which missed. The worst are its only two of transition metals: Ti(NMe2)4 with NH3 is ten million times too slow, for no known reason, and Fe(CO)4 with H2, which changes spin, 20,000 times too fast. Its 20 activation energies are off by 7 kJ/mol (42%), which missed. In that order CCSD(T), which lacks that Ti case, is off by 6%, 16%, elevenfold, eightfold and 21%. Four more cases have no calculated rate. Nearly all the rates are of silanes and germanes, and none is of Mo, W, Ru, Rh or Ir, nor of an exchange between centres, a silylation, an addition to an oxo or a transfer of O.", "In 47 random cases with a rate, most of them small, a separate search from other random starts gave one over ten times higher in 1 (2%), by 300,000 times, and over ten times lower in 2.", "DFT refines only the potential's lowest saddle for a stage, unless that fails. "], "molecules": {"Ir(acac)(cod)": {"spin": "singlet", "charges_e": ["Ir +0.20"], "dipole_D": 1.87, "symmetry_number": 2}, "SiH4": {"spin": "singlet", "reacting_bonds": ["Si–H 1.48 Å, order 0.96"], "charges_e": ["Si +0.29"], "dipole_D": 0.0, "symmetry_number": 12}, "IrH(SiH3)(acac)(cod)": {"spin": "singlet", "reacting_bonds": ["Ir–Si 2.35 Å, order 0.93", "Ir–H 1.57 Å, order 0.85"], "charges_e": ["Ir +0.17"], "dipole_D": 3.9, "symmetry_number": 1}}, "the_parted_bond_in_the_product": "Si–H 2.65 Å, order 0.07", "reaction_enthalpy_at_298_K_kJ_mol": {"ωB97M-V": -40.6, "PW6B95-D3(BJ)": -27.4, "PBE0-D3(BJ)": -37.1, "r²SCAN-D4": -42.5, "range": "15.1 kJ/mol, 41% of their mean size", "signs": "agree"}, "of_which_zero_point_kJ_mol": 10.2, "reaction_entropy_at_298_K_J_mol_K": -139.5, "ωB97M-V_reaction_free_energy_at_1_bar_kJ_mol": {"100 °C": 12.0, "200 °C": 26.6, "300 °C": 41.1, "400 °C": 55.4}, "paths": [{"whole_spin": "singlet", "tries": 232, "path": "The lowest found. A lower one may exist.", "stages": [{"saddle_between": "the reactants' complex and the product, by descents in DFT", "imaginary_mode_cm-1": "53i", "enthalpy_over_the_free_reactants_at_298_K_kJ_mol": {"ωB97M-V": 23.4, "PW6B95-D3(BJ)": 25.5, "PBE0-D3(BJ)": 19.7, "r²SCAN-D4": 21.8, "range": "5.8 kJ/mol, 26% of their mean size", "signs": "agree"}, "of_which_zero_point_kJ_mol": 7.4, "entropy_at_298_K_J_mol_K": -153.0, "parting": ["Si–H 1.54 Å, order 0.77"], "forming": ["Ir–Si 2.90 Å, order 0.20", "Ir–H 1.86 Å, order 0.19"], "charge_on_the_first_reactants_atoms_e": 0.0, "structure_Å": "Ir 0.00 0.00 0.00; C -4.25 0.05 0.92; H -4.36 1.12 1.14; H -5.15 -0.31 0.40; H -4.14 -0.47 1.88; C -2.99 -0.16 0.10; O -1.93 0.25 0.69; C -3.09 -0.75 -1.16; H -4.09 -1.05 -1.48; C -2.04 -0.97 -2.08; C -2.36 -1.60 -3.42; H -2.11 -0.88 -4.21; H -1.72 -2.48 -3.56; H -3.41 -1.89 -3.51; O -0.82 -0.68 -1.90; C 0.24 -1.27 1.60; H -0.73 -1.56 2.01; C 0.69 0.07 1.95; H 0.02 0.64 2.60; C 2.17 0.42 2.10; H 2.29 1.19 2.87; H 2.73 -0.46 2.46; C 2.76 0.94 0.77; H 3.84 0.75 0.70; H 2.64 2.04 0.73; C 2.04 0.38 -0.44; H 2.13 0.99 -1.35; C 1.75 -1.00 -0.64; H 1.57 -1.31 -1.67; C 2.24 -2.08 0.32; H 3.17 -1.75 0.80; H 2.52 -2.97 -0.27; C 1.17 -2.44 1.35; H 0.56 -3.27 0.97; H 1.63 -2.79 2.30; Si -0.59 2.19 -1.81; H -0.44 3.67 -1.77; H 0.25 1.67 -2.91; H -2.02 1.87 -1.99; H -0.08 1.82 -0.41"}]}], "rates": {"°C": [100, 200, 300, 400], "log10_rate_constant_cm3_per_molecule_and_s": {"ωB97M-V": [-17.7, -16.9, -16.3, -15.9], "PW6B95-D3(BJ)": [-18.0, -17.1, -16.5, -16.0], "PBE0-D3(BJ)": [-17.2, -16.5, -16.0, -15.6], "r²SCAN-D4": [-17.5, -16.7, -16.2, -15.7], "range": [0.8, 0.6, 0.5, 0.4]}, "ωB97M-V_log10_chance_per_collision": [-8.3, -7.5, -7.0, -6.6], "ωB97M-V_limited_at_300_°C_by": "a saddle", "ωB97M-V_tunnelling_factor_at_the_highest_saddle": [1.0, 1.0, 1.0, 1.0]}, "doubts": ["A single product has to lose its energy in collisions, so at a reactor's low pressure the rate can be far lower, or the product may fall apart in another way."], "run_times": ["search over shapes, conformers and spins, with the learned potential OrbMol-v2, 2 runs (35 to 40 atoms): 185 to 244 s each on 16 vCPUs (AMD EPYC).", "ωB97X-D3(BJ) relaxations and vibrations, and single points in four functionals, in PySCF (35 atoms): 6,619 s on 16 vCPUs (AMD EPYC).", "search over shapes, conformers and spins, with the learned potential OrbMol-v2 (5 atoms): 13 s on 4 vCPUs (Intel Xeon).", "ωB97X-D3(BJ) relaxations and vibrations, and single points in four functionals, in PySCF (5 atoms): 24 s on 4 vCPUs (AMD EPYC).", "ωB97X-D3(BJ) relaxations and vibrations, and single points in four functionals, in PySCF (40 atoms): 8,028 s on 32 vCPUs (AMD EPYC).", "search for a reaction's path, with the learned potential OrbMol-v2, 2 runs (40 atoms): 2,313 to 2,543 s each on 16 vCPUs (AMD EPYC, Intel Xeon).", "ωB97X-D3(BJ) saddle search and vibrations, and single points in four functionals, in PySCF (40 atoms): 12,778 s on 32 vCPUs (AMD EPYC)."]}